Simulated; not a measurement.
{"formula": "SrLaPt2", "space_group": "P2_1/m", "property": "orbital make-up of the electronic states", "method": {"name": "r²SCAN, with Löwdin's projections of the states", "program": "our DFT code", "known_error": "In our tests on 61 crystals, our DFT code and VASP agreed within 0.05 eV on a centre and 1 point on a share nine times in ten, but another choice of orbitals often changes a share by 10 to 60% of itself, and typically moves a centre by 0.1 eV, or by 0.3 for an early metal's d and 0.7 for a metal's p."}, "notes": ["Our DFT code projects the states on free atoms' orbitals, made orthogonal by Löwdin's method, and our own script averages over energy, so counts and shares are approximate.", "A shell's centre is the mean energy of the middle 80% of its filled states, over all its element's atoms, and its marks are the means around their 10% and 90% points. Its count includes its share of the bonds, so a formally empty shell has one too.", "Energies are from the Fermi level, and states are counted down to −12 eV, or −17 for La 5d. A shell may have gaps between its marks, so its centre is a mean and needn't be a level. Weight in a distant band can pull a mark far out, and the centre too.", "Densities of states are of both spins, and are converged to about 5%, except beside narrow peaks and in dips. Those at the Fermi level are averaged over about 0.1 eV, so beside a steep edge they take in its tail.", "The rest of the states lies in shells that aren't named, such as most elements' outer s, or in no orbital, as between the atoms. Most metals' empty p shells aren't projected on, so their neighbours' counts and shares take in part of that weight.", "The empty d shell of Sr is projected on for the shares, and not for the counts.", "The d shells of Sr and La are wide enough to take in part of the neighbours' states, so their weight in the filled states and at the Fermi level can be too high.", "The f shell of La is empty in the free atom, so its count is mixed in from other states, and its weight in the filled states and at the Fermi level depends much on the projection.", "These states are calculated without spin–orbit coupling, which would split Pt 5d."], "caution": "The crystal's structure or ground state is in some doubt; see the notes after the results.", "structure": {"cell": {"a": 6.021, "b": 4.454, "c": 8.235, "beta": 110.01}, "sites": [["Sr", "2e", 0.2279, 0.25, 0.4344], ["La", "2e", 0.2174, 0.25, 0.9273], ["Pt", "2e", 0.6543, 0.25, 0.2688], ["Pt", "2e", 0.6799, 0.25, 0.8116]], "relaxed_in": "r²SCAN", "starting_structure": "a guess, made by putting other elements into another crystal's structure, and relaxing or resizing it with learned potentials"}, "values": {"filled_shells": {"La 5d": {"electrons_per_atom": 2.1, "centre_eV": -2.97, "lower_mark_eV": -4.7, "upper_mark_eV": -0.6}, "La 4f": {"electrons_per_atom": 0.2, "centre_eV": -2.57, "lower_mark_eV": -4.1, "upper_mark_eV": -0.8}, "Pt 5d": {"electrons_per_atom": 9.2, "centre_eV": -3.11, "lower_mark_eV": -4.2, "upper_mark_eV": -2.1}}, "states_at_the_fermi_level_per_eV_per_atom": 0.48, "mean_states_per_eV_per_atom_in_ranges_from_the_fermi_level": {"−1.5 to 0 eV": 0.23, "−0.3 to 0 eV": 0.37, "0 to 0.3 eV": 0.54, "0 to 1.5 eV": 0.77}, "shares_at_the_fermi_level_percent": {"La 5d": 35, "Sr 4d": 22, "Pt 5d": 11, "La 4f": 3, "the rest": 29}, "states_at_the_fermi_level_per_eV_per_atom_of_its_element": {"Sr 4d": 0.43, "La 5d": 0.67, "La 4f": 0.056, "Pt 5d": 0.11}}, "ground_state": {"method": "r²SCAN", "program": "our DFT code", "energy_above_hull_meV_per_atom": 0, "magnetic_order": "none"}, "notes_on_the_results": {"notes": ["Within 1.5 eV of the Fermi level the density of states, per eV and atom and averaged over about 0.1 eV, is highest (1.04) at +1.40 eV. Within 1.5 eV of the Fermi level it is lowest (0.030) at −1.15 eV.", "The remaining notes are on the crystal's structure and ground state.", "Learned potentials relaxed some other structures of this formula and put them higher, and DFT didn't calculate them, so one may still be lower."]}, "run_times": {"this_property": ["Our DFT code, r²SCAN single point with density of states, 2 runs (8 atoms, 280 k-points, 1,620-point k-mesh for the density of states): 69 to 82 s each on 16 vCPUs (Intel Xeon).", "Of these, the runs added for the analysis of the shells (methods run: r²SCAN) used 18 vCPU-minutes.", "Of these, the runs added for the analysis of the Fermi level (methods run: r²SCAN) used 22 vCPU-minutes.", "A calculation may also rest on runs that weren't added for it."]}}